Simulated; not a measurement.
{"material": "P6/mmm YSi₂(11-20) on P-3m1 BaMg₂As₂(0001)", "family": "metals on semiconductors and insulators", "design": {"substrate": "BaMg2As2", "film": "YSi2 P6/mmm", "fit": 1}, "method": "One abrupt interface between two stoichiometric slabs in vacuum, at 0 K, with the film strained to the substrate. Indices are on the axes of each space group's standard setting. Each crystal was relaxed beforehand in r²SCAN+rVV10 in VASP. The learned potential PET-MAD ranked its faces and endings, and with D3 chose the arrangement, and but for magnetic metals and some other magnets set the film's thinning and inner displacements and each slab's far face, which DFT holds as they are. r²SCAN+rVV10 in our DFT code (PAW, 480 eV, dipole correction) relaxed up to 6 Å on each side of the interface, and the same atoms of each slab alone, for up to three pairs of endings. The values are those of the pair with the highest work of separation less the cost of its two cuts, which is the potential's less what the bare slabs gain in DFT. Band edges are those of the unstrained bulk crystals in HSE06, plus any spin–orbit shift from r²SCAN in VASP, lined up by the atoms' potentials in each slab's middle, and followed to the interface along any field there.", "check_against_measurements": {"summary": "The barriers were compared with published measurements on 249 pairs, whatever face was measured and with a pair's two barriers related by its measured gap, and were 0.45 eV off for electrons and 0.53 for holes (root mean square), with the largest misses on wide gaps. Their differences between two substrates under one metal beat predicting none, though for electrons only narrowly without the gaps of over 5 eV, but those between two metals on one substrate didn't: they were 0.44 eV off against 0.38, though 70% of those measured at 0.2 eV or more had the right sign. The works were compared with those of 62 pairs, mostly from liquid drops on ceramics or glass and then raised by 28% (the median by which the solid metals' calculated surface energies exceed their liquids' measured surface tensions), and were 0.76 J/m² too high on average, most of all on nitrides, SiC and diamond, and their differences were worse than predicting none (1.04 against 0.54 J/m²). The dipole is unchecked. Where two metals' barriers were calculated to differ by 0.65 eV or more, the measured difference was typically a third of that, so a ranking of metals is the calculation's, and may not hold in real contacts. The 25 electron barriers that were calculated at 0.6 eV or less, with 1.5 eV or more for holes, were 0.5 eV too low on average. About a fifth of the library was added after this comparison: most of its magnets, ordered alloys and semimetals, every crystal of over 24 atoms, and those with Pr, Nd or a noble gas. Eleven electron barriers with those metals, seven of them Cr's, were then 0.77 eV off, or 0.43 without Cr on BN, which was 2.2 eV too low. Three more were stopped unfinished.", "properties": {"electron barrier": {"bar": "missed, with an error in a change of substrate of 0.63 eV, against a bar of 0.40 and 1.31 for predicting no change", "least_change_taken_as_resolved": "0.65 eV"}, "hole barrier": {"bar": "missed, with an error in a change of substrate of 0.80 eV, against a bar of 0.40 and 1.71 for predicting no change", "least_change_taken_as_resolved": "0.8 eV"}}, "failed": {"a barrier's change between two metals on one substrate": "an error of 0.44 eV, against a bar of 0.40 and 0.38 for predicting no change", "work of separation": "an error in a change of 1.04 J/m², against a bar of 0.45 and 0.54 for predicting no change"}}, "known_limit": "Against measurements of liquid metals on crystals with a gap, this method's works of separation did worse than predicting no change. They are those of ideal, clean faces, and can be many times the measured ones, above all on diamond, SiC and nitrides.", "warnings": ["Nothing tests how far the two crystals would react in time, or whether this interface could be grown. Other faces, endings or oxygen contents can give very different values."], "substrate": {"formula": "BaMg2As2", "space_group": "P-3m1", "lattice_lengths_A": [4.468, 4.468, 7.729], "face": "(0001)", "cells_in_the_ending": 1, "outer_planes_before_relaxing": "Mg, As at 0.8 Å, Ba at 2.9 Å", "on_the_relaxed_bare_face": "each element's outermost atom lies at a depth of 0.0 Å for Mg, 0.6 Å for As and 2.8 Å for Ba", "hse06_gap_eV": 1.57, "r2scan_rvv10_gap_without_spin_orbit_coupling_eV": 1.4, "spin_orbit_coupling_included": true, "bare_ionisation_energy_eV": 4.26, "bare_electron_affinity_eV": 2.68}, "film": {"formula": "YSi2", "space_group": "P6/mmm", "lattice_lengths_A": [4.067, 4.067, 3.975], "face": "(11-20)", "cells_in_the_ending": 1, "outer_planes_before_relaxing": "YSi₂, YSi₂ at 2.0 Å", "on_the_relaxed_bare_face": "each element's outermost atom lies at a depth of 0.0 Å for Si and 0.3 Å for Y", "note": "The lattice lengths are the unstrained crystal's, and the bare levels the strained film's.", "bare_work_function_eV": 3.8}, "fit": "2 cells of YSi₂(11-20) on 3 of BaMg₂As₂(0001), with [1-101] along [1-100], in 51.9 Å² and 81 atoms; the film is strained by −2.7% and −4.9% in the plane and +4.5% along its normal", "values": {"electron_barrier_eV": 0.71, "hole_barrier_eV": 0.87, "work_of_separation_J_per_m2": 0.96, "shortest_distance_across_A": 2.76, "interface_dipole_eV": 0.41}, "standard_errors": {}, "definitions": {"electron_barrier_eV": "The substrate's conduction edge less the Fermi level.", "hole_barrier_eV": "The Fermi level less the substrate's valence edge.", "work_of_separation_J_per_m2": "The energy to part the interface into two relaxed slabs, with the film still strained.", "shortest_distance_across_A": "The shortest distance between an atom of the substrate and one of the film.", "interface_dipole_eV": "How far joining raises the film's levels against the substrate's, from where a common vacuum level puts them."}, "search": ["the learned potential PET-MAD, with D3's dispersion, relaxed 32 placings, and has a work of separation of 1.06 J/m² for this one", "BaMg₂As₂ ends, before relaxing and in one cell of its face, in Mg, As at 0.8 Å, Ba at 2.9 Å", "YSi₂ ends, before relaxing and in one cell of its face, in YSi₂, YSi₂ at 2.0 Å"], "other_endings": [], "bonding": "shortest distance across 2.76 Å (Si–Mg, the film's atom first); contacts within 1.17 times their covalent radii and 0.7 Å of both atoms' shortest: Si–Mg 7.7 per nm² at 2.76–2.82 Å, Y–As 3.9 per nm² at 3.17–3.19 Å, Y–Mg 3.9 per nm² at 3.35 Å", "structure": {"cell_A": [[0.0, 7.739, 0.0], [-6.702, -3.869, 0.0], [0.0, 0.0, 48.0]], "symbols": "Mg As Ba As Mg Mg As Ba As Mg Mg As Ba As Mg Mg As Ba As Mg Mg As Ba As Mg Mg As Ba As Mg Mg As Ba As Mg Mg As Ba As Mg Mg As Ba As Mg Y Si Si Y Si Si Y Si Si Y Si Si Y Si Si Y Si Si Y Si Si Y Si Si Y Si Si Y Si Si Y Si Si Y Si Si", "substrate_atoms": 45, "positions_from_the_learned_potential_A": [[-2.24, 1.29, 6.95], [-4.47, 2.58, 7.53], [-4.47, 0.0, 9.72], [-2.23, 1.29, 11.83], [-4.47, 2.58, 12.63], [-2.23, 1.29, 14.53], [-4.47, 2.58, 15.32], [-4.47, 0.0, 17.44], [-2.23, 1.29, 19.56], [-4.47, 2.58, 20.36], [-2.23, 1.29, 22.25], [-4.47, 2.58, 23.05], [-4.5, -0.01, 25.13], [-2.21, 1.3, 27.06], [-4.41, 2.42, 27.94], [-4.47, -2.58, 6.95], [-0.0, 2.58, 7.53], [-6.7, -3.86, 9.72], [-4.47, -2.58, 11.83], [0.0, 2.58, 12.63], [-4.47, -2.58, 14.53], [0.0, 2.58, 15.32], [0.0, 0.0, 17.44], [-4.47, -2.58, 19.56], [0.0, 2.58, 20.36], [-4.47, -2.58, 22.25], [0.0, 2.58, 23.05], [-6.68, 3.86, 25.15], [-4.44, 5.07, 27.46], [-0.01, 2.57, 28.08], [-0.0, 5.16, 6.95], [-2.24, -1.29, 7.53], [-2.23, 3.87, 9.72], [0.0, 5.16, 11.83], [-2.23, 6.45, 12.63], [0.0, 5.16, 14.53], [-2.23, 6.45, 15.32], [-2.23, 3.87, 17.44], [0.0, 5.16, 19.56], [-2.23, 6.45, 20.36], [0.0, 5.16, 22.25], [-2.23, 6.45, 23.05], [-2.23, 3.89, 25.15], [-0.06, 5.22, 27.46], [-2.35, -1.16, 27.95], [-2.06, 1.38, 40.79], [-4.83, 2.3, 41.05], [-2.64, -1.48, 41.05], [-3.74, 4.28, 38.9], [-3.15, -0.6, 38.91], [-4.32, 1.42, 38.91], [-2.06, 1.37, 36.79], [-4.84, 2.32, 36.82], [-2.63, -1.51, 36.82], [-3.73, 4.26, 34.74], [-3.18, -0.6, 34.71], [-4.33, 1.38, 34.71], [-2.06, 1.38, 32.79], [-4.82, 2.32, 32.61], [-2.62, -1.49, 32.61], [-3.87, 4.49, 30.51], [-2.95, -0.47, 30.54], [-4.11, 1.53, 30.53], [-5.41, -0.56, 40.79], [-1.48, 4.24, 41.05], [-5.99, -3.42, 41.05], [-0.39, 6.21, 38.9], [-6.5, -2.54, 38.91], [-0.97, 3.35, 38.91], [-5.41, -0.56, 36.79], [-1.49, 4.25, 36.82], [-5.98, -3.44, 36.82], [-0.39, 6.22, 34.74], [-6.48, -2.51, 34.72], [-0.93, 3.35, 34.72], [-5.41, -0.57, 32.56], [-1.5, 4.24, 32.62], [-6.01, -3.44, 32.62], [-0.27, 5.99, 30.49], [-0.05, 1.21, 30.55], [-1.21, 3.2, 30.55]], "relaxed_positions_A": [[-2.24, 1.29, 6.95], [-4.47, 2.58, 7.53], [-4.47, 0.0, 9.72], [-2.23, 1.29, 11.83], [-4.47, 2.58, 12.63], [-2.23, 1.29, 14.53], [-4.47, 2.58, 15.32], [-4.47, 0.0, 17.44], [-2.23, 1.29, 19.56], [-4.47, 2.58, 20.36], [-2.23, 1.29, 22.25], [-4.47, 2.58, 23.05], [-4.5, -0.02, 25.15], [-2.21, 1.3, 27.06], [-4.41, 2.43, 27.93], [-4.47, -2.58, 6.95], [-0.0, 2.58, 7.53], [-6.7, -3.86, 9.72], [-4.47, -2.58, 11.83], [0.0, 2.58, 12.63], [-4.47, -2.58, 14.53], [0.0, 2.58, 15.32], [0.0, 0.0, 17.44], [-4.47, -2.58, 19.56], [0.0, 2.58, 20.36], [-4.47, -2.58, 22.25], [0.0, 2.58, 23.05], [-6.67, 3.86, 25.16], [-4.44, 5.08, 27.46], [-0.01, 2.57, 28.09], [-0.0, 5.16, 6.95], [-2.24, -1.29, 7.53], [-2.23, 3.87, 9.72], [0.0, 5.16, 11.83], [-2.23, 6.45, 12.63], [0.0, 5.16, 14.53], [-2.23, 6.45, 15.32], [-2.23, 3.87, 17.44], [0.0, 5.16, 19.56], [-2.23, 6.45, 20.36], [0.0, 5.16, 22.25], [-2.23, 6.45, 23.05], [-2.22, 3.89, 25.16], [-0.06, 5.22, 27.47], [-2.33, -1.17, 27.93], [-2.07, 1.38, 40.85], [-4.84, 2.31, 41.11], [-2.65, -1.47, 41.11], [-3.74, 4.28, 38.96], [-3.16, -0.59, 38.97], [-4.33, 1.42, 38.97], [-2.06, 1.38, 36.85], [-4.84, 2.33, 36.88], [-2.64, -1.5, 36.88], [-3.73, 4.28, 34.78], [-3.18, -0.6, 34.74], [-4.34, 1.4, 34.74], [-2.06, 1.38, 32.78], [-4.83, 2.32, 32.6], [-2.61, -1.49, 32.61], [-3.86, 4.46, 30.53], [-2.97, -0.49, 30.52], [-4.11, 1.53, 30.52], [-5.42, -0.55, 40.85], [-1.49, 4.24, 41.11], [-6.0, -3.41, 41.11], [-0.39, 6.22, 38.96], [-6.51, -2.53, 38.97], [-0.98, 3.36, 38.97], [-5.42, -0.55, 36.85], [-1.49, 4.26, 36.88], [-5.99, -3.43, 36.88], [-0.39, 6.22, 34.78], [-6.49, -2.51, 34.76], [-0.95, 3.35, 34.76], [-5.42, -0.56, 32.63], [-1.51, 4.25, 32.63], [-5.99, -3.44, 32.63], [-0.28, 6.01, 30.53], [-0.04, 1.2, 30.55], [-1.19, 3.21, 30.56]], "largest_force_eV_per_A": 0.017}, "run_times": ["structure search with the learned potential PET-MAD and D3 (81 atoms): 98 s on 16 vCPUs (AMD EPYC).", "r²SCAN+rVV10 potentials and edges of a bulk crystal in our DFT code (5 atoms): 4 s on 16 vCPUs (AMD EPYC).", "HSE06 band edges of a bulk crystal in our DFT code (5 atoms): 6 s on 16 vCPUs (AMD EPYC).", "r²SCAN+rVV10 relaxation of a slab in our DFT code, 3 runs (36 to 81 atoms): 91 to 456 s each on 16 vCPUs (Intel Xeon).", "r²SCAN+rVV10 single point of a slab in our DFT code, 3 runs (36 to 81 atoms): 123 to 204 s each on 16 vCPUs (Intel Xeon)."]}